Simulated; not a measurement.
{"series": "Reactions at a model of a lone silanol (silica, as Si(OH)(OSiH3)3), at its H–OSi(OSiH3)3: oxidative addition", "what_changes": "the molecule", "about": "These values are gathered from the members' own records, and the series may have further members that aren't given here. A pair of members is compared in the methods that have both. The methods disagree on it if two put it in opposite orders, each by more than any stated margin, and it's otherwise too close to tell if one is within that margin. Signs are counted likewise. A percentage is null where the mean size is within the margin. Agreement between methods doesn't show that they're right.", "quantities": [{"quantity": "the reaction's enthalpy at 298 K, in kJ/mol", "methods_and_checks": ["Single points in def2-TZVPD in PySCF, on ωB97X-D3(BJ) structures (or in a few cases ωB97X-V's) that the learned potential OrbMol-v2 proposed, with harmonic thermal terms. Each is one reaction of free molecules in the gas, which was listed by rule, and the pair may react faster in another way. Against measurements on small molecules, ωB97M-V missed three of our five marks. Its reaction enthalpies are off by 7 kJ/mol on average (8%) in 27 cases with no transition metal, which passed, and by 20 (24%) in 14 with one, which missed. Its 16 rates of abstraction are off threefold on average, which passed. Its 12 other rates are off twentyfold, and their changes between like cases by 106%, which missed. The worst are its only two of transition metals: Ti(NMe2)4 with NH3 is ten million times too slow, for no known reason, and Fe(CO)4 with H2, which changes spin, 20,000 times too fast. Its 20 activation energies are off by 7 kJ/mol (42%), which missed. In that order CCSD(T), which lacks that Ti case, is off by 6%, 16%, elevenfold, eightfold and 21%. Four more cases have no calculated rate. Nearly all the rates are of silanes and germanes, and none is of Mo, W, Ru, Rh or Ir, nor of an exchange between centres, a silylation, an addition to an oxo or a transfer of O. The second reactant is a small molecule that stands for one site of a surface, and its other groups only cap the bonds that would go on into the solid. It's free in the gas, so it lacks the solid's stiffness, crowding and neighbouring sites, and a cap that bends round and binds can set a value or a trend. Each molecule is taken as a monomer, though some dimerise, as many of Al's do. No site's model was checked against a measurement on a surface. So a small difference between two sites may be chance."], "members": [{"member": "CoCp(CO) + Si(OH)(OSiH3)3 → CoH(OSi(OSiH3)3)Cp(CO) (Cp is cyclopentadienyl, C5H5) (CoCp(CO) as a triplet)", "note": "CoCp(CO) is a fragment of the precursor CoCp(CO)2, and the cost of making it is left out. Its own record has doubts.", "ωB97M-V": 5.4, "PW6B95-D3(BJ)": 14.9, "PBE0-D3(BJ)": 22.0, "r²SCAN-D4": -32.8}, {"member": "Mo(CO)5 + Si(OH)(OSiH3)3 → MoH(OSi(OSiH3)3)(CO)5", "note": "Mo(CO)5 is a fragment of the precursor Mo(CO)6, and the cost of making it is left out. Its own record has doubts.", "ωB97M-V": -35.4, "PW6B95-D3(BJ)": -11.0, "PBE0-D3(BJ)": -7.0, "r²SCAN-D4": -11.9}, {"member": "Mo(MeCp)(CO)(NO) + Si(OH)(OSiH3)3 → MoH(OSi(OSiH3)3)(MeCp)(CO)(NO) (MeCp is methylcyclopentadienyl, C6H7)", "note": "Mo(MeCp)(CO)(NO) is a fragment of the precursor Mo(MeCp)(CO)2(NO), and the cost of making it is left out. Its own record has doubts.", "ωB97M-V": -134.8, "PW6B95-D3(BJ)": -131.7, "PBE0-D3(BJ)": -126.9, "r²SCAN-D4": -140.6}, {"member": "Mo(cyclo[CH2CHCHCHCHCHCH])(CO)2 + Si(OH)(OSiH3)3 → MoH(OSi(OSiH3)3)(cyclo[CH2CHCHCHCHCHCH])(CO)2", "note": "Mo(cyclo[CH2CHCHCHCHCHCH])(CO)2 is a fragment of the precursor Mo(cyclo[CH2CHCHCHCHCHCH])(CO)3, and the cost of making it is left out. Its own record has doubts.", "ωB97M-V": -97.2, "PW6B95-D3(BJ)": -83.0, "PBE0-D3(BJ)": -75.0, "r²SCAN-D4": -84.5}, {"member": "MoCp2 + Si(OH)(OSiH3)3 → MoH(OSi(OSiH3)3)Cp2 (Cp is cyclopentadienyl, C5H5) (MoCp2 as a triplet)", "note": "MoCp2 is a fragment of the precursor MoH2Cp2, and the cost of making it is left out. Its own record has doubts.", "ωB97M-V": -123.3, "PW6B95-D3(BJ)": -138.2, "PBE0-D3(BJ)": -124.3, "r²SCAN-D4": -143.1}, {"member": "Ru(C2H5)Cp(CO) + Si(OH)(OSiH3)3 → RuH(OSi(OSiH3)3)(C2H5)Cp(CO) (Cp is cyclopentadienyl, C5H5)", "note": "Ru(C2H5)Cp(CO) is a fragment of the precursor Ru(C2H5)Cp(CO)2, and the cost of making it is left out. Its own record has doubts.", "ωB97M-V": 18.7, "PW6B95-D3(BJ)": 21.1, "PBE0-D3(BJ)": 22.8, "r²SCAN-D4": 3.3}], "agreement": {"margin": 4.0, "all methods": {"on_each_member's_sign": {"agree": 4, "disagree": 1, "too_close_to_tell": 1}, "on_each_pair's_order": {"agree": 12, "disagree": 2, "too_close_to_tell": 1}}, "PW6B95-D3(BJ) against ωB97M-V": {"on_each_member's_sign": {"agree": 6, "disagree": 0}, "on_each_pair's_order": {"agree": 14, "disagree": 1}, "mean_difference": 6.45, "mean_absolute_difference_as_percent_of_the_mean_size": 16.5, "mean_absolute_difference_in_changes_between_members_as_percent_of_their_mean_size": 19.6}, "PBE0-D3(BJ) against ωB97M-V": {"on_each_member's_sign": {"agree": 6, "disagree": 0}, "on_each_pair's_order": {"agree": 13, "disagree": 0, "too_close_to_tell": 2}, "mean_difference": 13.0, "mean_absolute_difference_as_percent_of_the_mean_size": 19.3, "mean_absolute_difference_in_changes_between_members_as_percent_of_their_mean_size": 17.3}, "r²SCAN-D4 against ωB97M-V": {"on_each_member's_sign": {"agree": 4, "disagree": 1, "too_close_to_tell": 1}, "on_each_pair's_order": {"agree": 13, "disagree": 1, "too_close_to_tell": 1}, "mean_difference": -7.17, "mean_absolute_difference_as_percent_of_the_mean_size": 27.8, "mean_absolute_difference_in_changes_between_members_as_percent_of_their_mean_size": 34.2}}}, {"quantity": "the enthalpy of the fastest path's highest saddle over the free reactants at 298 K, in kJ/mol", "methods_and_checks": ["Single points in def2-TZVPD in PySCF, on ωB97X-D3(BJ) structures (or in a few cases ωB97X-V's) that the learned potential OrbMol-v2 proposed, with harmonic thermal terms. Each is one reaction of free molecules in the gas, which was listed by rule, and the pair may react faster in another way. Against measurements on small molecules, ωB97M-V missed three of our five marks. Its reaction enthalpies are off by 7 kJ/mol on average (8%) in 27 cases with no transition metal, which passed, and by 20 (24%) in 14 with one, which missed. Its 16 rates of abstraction are off threefold on average, which passed. Its 12 other rates are off twentyfold, and their changes between like cases by 106%, which missed. The worst are its only two of transition metals: Ti(NMe2)4 with NH3 is ten million times too slow, for no known reason, and Fe(CO)4 with H2, which changes spin, 20,000 times too fast. Its 20 activation energies are off by 7 kJ/mol (42%), which missed. In that order CCSD(T), which lacks that Ti case, is off by 6%, 16%, elevenfold, eightfold and 21%. Four more cases have no calculated rate. Nearly all the rates are of silanes and germanes, and none is of Mo, W, Ru, Rh or Ir, nor of an exchange between centres, a silylation, an addition to an oxo or a transfer of O. The second reactant is a small molecule that stands for one site of a surface, and its other groups only cap the bonds that would go on into the solid. It's free in the gas, so it lacks the solid's stiffness, crowding and neighbouring sites, and a cap that bends round and binds can set a value or a trend. Each molecule is taken as a monomer, though some dimerise, as many of Al's do. No site's model was checked against a measurement on a surface. So a small difference between two sites may be chance."], "members": [{"member": "CoCp(CO) + Si(OH)(OSiH3)3 → CoH(OSi(OSiH3)3)Cp(CO) (Cp is cyclopentadienyl, C5H5) (CoCp(CO) as a triplet)", "note": "CoCp(CO) is a fragment of the precursor CoCp(CO)2, and the cost of making it is left out. Its own record has doubts.", "ωB97M-V": 81.7, "PW6B95-D3(BJ)": 84.0, "PBE0-D3(BJ)": 85.6, "r²SCAN-D4": 27.2}, {"member": "Mo(CO)5 + Si(OH)(OSiH3)3 → MoH(OSi(OSiH3)3)(CO)5", "note": "Mo(CO)5 is a fragment of the precursor Mo(CO)6, and the cost of making it is left out. Its own record has doubts.", "ωB97M-V": 61.2, "PW6B95-D3(BJ)": 68.5, "PBE0-D3(BJ)": 70.1, "r²SCAN-D4": 59.8}, {"member": "Mo(MeCp)(CO)(NO) + Si(OH)(OSiH3)3 → MoH(OSi(OSiH3)3)(MeCp)(CO)(NO) (MeCp is methylcyclopentadienyl, C6H7)", "note": "Mo(MeCp)(CO)(NO) is a fragment of the precursor Mo(MeCp)(CO)2(NO), and the cost of making it is left out. Its own record has doubts.", "ωB97M-V": -31.5, "PW6B95-D3(BJ)": -38.5, "PBE0-D3(BJ)": -44.4, "r²SCAN-D4": -56.0}, {"member": "Mo(cyclo[CH2CHCHCHCHCHCH])(CO)2 + Si(OH)(OSiH3)3 → MoH(OSi(OSiH3)3)(cyclo[CH2CHCHCHCHCHCH])(CO)2", "note": "Mo(cyclo[CH2CHCHCHCHCHCH])(CO)2 is a fragment of the precursor Mo(cyclo[CH2CHCHCHCHCHCH])(CO)3, and the cost of making it is left out. Its own record has doubts.", "ωB97M-V": -8.9, "PW6B95-D3(BJ)": -9.9, "PBE0-D3(BJ)": -18.4, "r²SCAN-D4": -30.7}, {"member": "MoCp2 + Si(OH)(OSiH3)3 → MoH(OSi(OSiH3)3)Cp2 (Cp is cyclopentadienyl, C5H5) (MoCp2 as a triplet)", "note": "MoCp2 is a fragment of the precursor MoH2Cp2, and the cost of making it is left out. Its own record has doubts.", "ωB97M-V": 22.0, "PW6B95-D3(BJ)": 3.1, "PBE0-D3(BJ)": 14.4, "r²SCAN-D4": 3.2}, {"member": "Ru(C2H5)Cp(CO) + Si(OH)(OSiH3)3 → RuH(OSi(OSiH3)3)(C2H5)Cp(CO) (Cp is cyclopentadienyl, C5H5)", "note": "Ru(C2H5)Cp(CO) is a fragment of the precursor Ru(C2H5)Cp(CO)2, and the cost of making it is left out. Its own record has doubts.", "ωB97M-V": 65.4, "PW6B95-D3(BJ)": 65.7, "PBE0-D3(BJ)": 61.7, "r²SCAN-D4": 42.6}, {"member": "Ru(chd)(CO)2 + Si(OH)(OSiH3)3 → RuH(OSi(OSiH3)3)(chd)(CO)2 (chd is 1,3-cyclohexadiene, C6H8)", "note": "Ru(chd)(CO)2 is a fragment of the precursor Ru(chd)(CO)3, and the cost of making it is left out. Its own record has doubts.", "ωB97M-V": 54.2, "PW6B95-D3(BJ)": 65.4, "PBE0-D3(BJ)": 63.6, "r²SCAN-D4": 52.0}], "agreement": {"margin": 4.0, "all methods": {"on_each_member's_sign": {"agree": 6, "disagree": 0, "too_close_to_tell": 1}, "on_each_pair's_order": {"agree": 15, "disagree": 5, "too_close_to_tell": 1}}, "PW6B95-D3(BJ) against ωB97M-V": {"on_each_member's_sign": {"agree": 6, "disagree": 0, "too_close_to_tell": 1}, "on_each_pair's_order": {"agree": 18, "disagree": 0, "too_close_to_tell": 3}, "mean_difference": -0.829, "mean_absolute_difference_as_percent_of_the_mean_size": 14.8, "mean_absolute_difference_in_changes_between_members_as_percent_of_their_mean_size": 23.2}, "PBE0-D3(BJ) against ωB97M-V": {"on_each_member's_sign": {"agree": 7, "disagree": 0}, "on_each_pair's_order": {"agree": 19, "disagree": 1, "too_close_to_tell": 1}, "mean_difference": -1.64, "mean_absolute_difference_as_percent_of_the_mean_size": 17.2, "mean_absolute_difference_in_changes_between_members_as_percent_of_their_mean_size": 21.8}, "r²SCAN-D4 against ωB97M-V": {"on_each_member's_sign": {"agree": 6, "disagree": 0, "too_close_to_tell": 1}, "on_each_pair's_order": {"agree": 16, "disagree": 5}, "mean_difference": -20.9, "mean_absolute_difference_as_percent_of_the_mean_size": 44.9, "mean_absolute_difference_in_changes_between_members_as_percent_of_their_mean_size": 39.4}}}]}